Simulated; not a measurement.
{"property": "segregation of a dopant, solute or vacancy to a planar fault", "host": "InN", "host_structure": "wurtzite", "fault": "I2 stacking fault on (0 0 0 1)", "guest": "S on a site of N, at a charge of +1", "series": ["Guests on sites of N at the I2 stacking fault on (0 0 0 1) in wurtzite InN"], "definition": "A segregation energy is that of the cell with the guest at a site, less that with it at the reference, 11.1 Å from the fault's middle. A negative one means that the fault binds the guest. The cell has a uniform background of opposite charge, and no free carriers. The record is for this charge alone, which needn't be the stable one. The fault is polar: in r²SCAN an electron's potential energy steps by −0.19 eV across it, as the height rises towards the cation face. So a positive guest lies 0.190 eV higher anywhere above the fault, until free carriers screen the step. Its energies are shifted to count from the crystal on the other side, with the repeated cell's own field taken out. Every method takes r²SCAN's step, so they agree more than they otherwise would.", "method": "r²SCAN, with plane waves and PAW, in a fixed periodic cell of 192 sites, in which the faults lie 23 Å apart and the guest 12.3 Å from its images. The learned potential PET-MAD, which knows no charge, relaxed 24 starts, with the guest or its neighbours pushed off each site. r²SCAN relaxed every atom, from each ideal site, shaken and without symmetry. The plane waves faded out smoothly about a cutoff of 510 eV, with Gaussian smearing of 0.01 eV, and energies are taken to zero width. The k-mesh was 2×2×1, shifted off Γ. The DFT code's search for lower electronic states ran on each final structure, and included magnetic ones. HSE06 and PBEsol repeated the main sites as single points on r²SCAN's structures, at 480 and 480 eV. The structures were scaled by 0.998 for PBEsol, which brings the pure host to that functional's own volume. There is no spin–orbit coupling, and no vibration or temperature. Neighbours are listed out to 2.64 Å, or to 1.22 times the nearest one's distance if that is more.", "known_errors": "No segregation energy has been checked against a measurement. Wider or longer cells moved ten guests' energies by 0.003 eV (3%) on average, and at most by 0.019. A search with about three times the starts, and harder shakes, changed one of 32 cases drawn at random by over 0.01 eV: an interstitial H, by 0.08. None of those guests had a lone pair.", "segregation_energy_on_the_site_nearest_the_fault's_middle_eV": {"r2SCAN": -0.014, "HSE06": -0.027, "PBEsol": 0.004}, "agreement": "A method is within 0.01 of zero, so the sign is unsure. They span 0.031, or 207% of their mean size.", "lowest_site_near_the_fault": {"height_ang": -3.22, "segregation_energy_eV": {"r2SCAN": -0.033, "HSE06": -0.041, "PBEsol": -0.019}}, "sites": [{"height_ang": -0.35, "segregation_energy_eV": {"r2SCAN": -0.014, "HSE06": -0.027, "PBEsol": 0.004}, "r2SCAN": {"without_the_guest": {"stacking": "cubic", "neighbours_ang": "3 In at 2.166, 1 In at 2.174", "bader_charge_e": -1.53}, "neighbours_ang": "3 In at 2.492, 1 In at 2.522", "move_off_the_site_ang": 0.03, "bader_charge_e": -1.04, "gap_on_a_mesh_that_misses_the_band_edges_eV": 1.08}}, {"height_ang": 2.52, "segregation_energy_eV": {"r2SCAN": 0.133, "HSE06": 0.129, "PBEsol": 0.135}, "r2SCAN": {"without_the_guest": {"stacking": "cubic", "neighbours_ang": "3 In at 2.164, 1 In at 2.174", "bader_charge_e": -1.54}, "neighbours_ang": "3 In at 2.494, 1 In at 2.507", "move_off_the_site_ang": 0.02, "bader_charge_e": -1.05, "gap_on_a_mesh_that_misses_the_band_edges_eV": 1.06}}, {"height_ang": -3.22, "segregation_energy_eV": {"r2SCAN": -0.033, "HSE06": -0.041, "PBEsol": -0.019}, "r2SCAN": {"without_the_guest": {"stacking": "hexagonal", "neighbours_ang": "4 In at 2.165", "bader_charge_e": -1.54}, "neighbours_ang": "3 In at 2.490, 1 In at 2.519", "move_off_the_site_ang": 0.02, "bader_charge_e": -1.05, "gap_on_a_mesh_that_misses_the_band_edges_eV": 1.11}}, {"height_ang": 5.39, "segregation_energy_eV": {"r2SCAN": 0.214}, "r2SCAN": {"without_the_guest": {"stacking": "hexagonal", "neighbours_ang": "3 In at 2.162, 1 In at 2.168", "bader_charge_e": -1.55}, "neighbours_ang": "3 In at 2.492, 1 In at 2.504", "move_off_the_site_ang": 0.02, "bader_charge_e": -1.06, "gap_on_a_mesh_that_misses_the_band_edges_eV": 1.06}}, {"height_ang": -8.95, "segregation_energy_eV": {"r2SCAN": -0.002}, "r2SCAN": {"without_the_guest": {"stacking": "hexagonal", "neighbours_ang": "3 In at 2.163, 1 In at 2.168", "bader_charge_e": -1.55}, "neighbours_ang": "3 In at 2.491, 1 In at 2.516", "move_off_the_site_ang": 0.03, "bader_charge_e": -1.06, "gap_on_a_mesh_that_misses_the_band_edges_eV": 1.16}}, {"height_ang": 11.12, "role": "the reference", "stands_at_eV": 0.19, "r2SCAN": {"without_the_guest": {"stacking": "hexagonal", "neighbours_ang": "3 In at 2.163, 1 In at 2.168", "bader_charge_e": -1.55}, "neighbours_ang": "3 In at 2.492, 1 In at 2.516", "move_off_the_site_ang": 0.03, "bader_charge_e": -1.06, "gap_on_a_mesh_that_misses_the_band_edges_eV": 1.13}}], "clean_fault_r2SCAN": {"energy_mJ_per_m2": 83.4, "expansion_along_the_normal_ang": 0.038, "volume_for_each_site_ang3": 15.62}, "perfect_crystal_r2SCAN": {"space_group": "P6_3mc (186)", "unstrained_cell_to_which_the_indices_refer": {"a_ang": 3.548, "b_ang": 3.548, "c_ang": 5.722, "alpha": 90.0, "beta": 90.0, "gamma": 120.0}, "bulk_modulus_at_fixed_shape_and_sites_GPa": 140, "unstrained_gap_eV": 0.08}, "structures_r2SCAN": {"about": "The atoms are those nearest the guest, in Å from it, with z along the fault's normal.", "cell_ang": [[10.643, -6.145, 0.0], [0.0, 12.289, 0.0], [-1.774, -1.024, 22.926]], "at_a_height_of_-0.35_ang": ["S 0.000 0.000 0.000", "In 2.033 1.173 0.837", "In 0.000 -2.347 0.837", "In -2.033 1.174 0.837", "In 0.000 -0.001 -2.522", "N 0.000 2.093 -2.904", "N 1.813 -1.048 -2.904", "N -1.813 -1.048 -2.904", "N -1.803 3.125 0.019", "N 1.803 3.125 0.019", "N 3.608 -0.001 0.019", "N -1.804 -3.124 0.019", "N 1.805 -3.124 0.019", "N -3.608 -0.001 0.019", "N 1.804 1.042 2.958", "N 0.000 -2.082 2.957", "N -1.803 1.042 2.957"], "at_the_reference": ["S 0.000 0.000 0.000", "In -2.033 -1.174 0.835", "In 0.000 2.347 0.835", "In 2.033 -1.174 0.835", "In -0.001 -0.001 -2.516", "In 0.001 0.001 3.573", "N 1.811 -1.047 -2.897", "N -0.001 2.092 -2.898", "N -1.813 -1.047 -2.898", "N -1.800 -1.038 2.948", "N 1.802 3.124 0.022", "N 3.607 -0.001 0.022", "N -1.805 -3.123 0.022", "N 1.804 -3.123 0.022", "N -3.607 -0.001 0.022", "N -1.803 3.124 0.022", "N 0.001 2.080 2.948", "N 1.801 -1.038 2.948"]}, "run_times": ["r²SCAN relaxation of the perfect crystal, in the DFT code (4 atoms): 14 s on 8 vCPUs (AMD EPYC).", "r²SCAN relaxation of a fault, with single points of it and of the perfect crystal, in the DFT code, 2 runs (16 to 36 atoms): 78 to 188 s each on 16 vCPUs (AMD EPYC).", "a search of a guest's sites and forms on the learned potential PET-MAD (192 atoms): 189 s on 16 vCPUs (AMD EPYC).", "r²SCAN runs of the wide cell without a guest, in the DFT code, 2 runs (192 atoms): 18 to 160 s each on 16 vCPUs (AMD EPYC).", "r²SCAN relaxation and single point of a guest at one site, in the DFT code, 6 runs (192 atoms): 265 to 488 s each on 16 vCPUs (AMD EPYC, Intel Xeon).", "HSE06 single points on r²SCAN's structures, in the DFT code (192 atoms): 2,396 s on 32 vCPUs (AMD EPYC).", "PBEsol search for the perfect crystal's volume, in the DFT code (4 atoms): 5 s on 8 vCPUs (AMD EPYC).", "PBEsol single points on r²SCAN's structures, in the DFT code, 4 runs (192 atoms): 269 to 715 s each on 16 vCPUs (Intel Xeon, Intel Xeon 6975P-C)."]}